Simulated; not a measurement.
{"formula": "YPt3B", "space_group": "P4mm", "property": "Bader charges", "method": {"name": "r²SCAN, with Bader's analysis of the density", "program": "our DFT code", "known_error": "In our tests on over 100 crystals, our DFT code's and VASP's mean charges of an element differed by 0.01 e in the median, and by about 0.3 e at most, in perchlorates, where our DFT code's match a calculation with all the electrons."}, "notes": ["Sites are numbered by element in the order of the structure's list, and are given only where an element's atoms differ by 0.05 e or more.", "A Bader charge is not an oxidation state: in a salt it's usually smaller, and in an alloy it also counts how the atoms share the space.", "Our own script averages the atoms' charges, and gives any maximum of the density on a bond between two like atoms of a non-metal or metalloid to those atoms.", "Electrons between the atoms, as in an electride, count as an atom's unless the density has a maximum there.", "The values leave out spin–orbit coupling."], "structure": {"cell": {"a": 3.957, "c": 5.049}, "sites": [["Y", "1a", 0, 0, 0], ["Pt", "1b", 0.5, 0.5, 0.1251], ["Pt", "2c", 0.5, 0, 0.5245], ["B", "1b", 0.5, 0.5, 0.7179]], "relaxed_in": "r²SCAN", "starting_structure": "a guess, made by putting other elements into another crystal's structure, and relaxing or resizing it with learned potentials"}, "values": {"mean_charges_e": {"Y": 1.91, "Pt": -0.76, "B": 0.37}, "charges_of_unlike_sites_e": {"Pt1": -1.06, "Pt2": -0.61}, "mean_basin_volumes_Å3": {"Y": 13.4, "Pt": 19.7, "B": 6.6}}, "ground_state": {"method": "r²SCAN", "program": "our DFT code", "energy_above_hull_meV_per_atom": 0, "magnetic_order": "none"}, "run_times": {"this_property": ["Our DFT code, r²SCAN single point with Bader charges (5 atoms, 1,134 k-points): 16 s on 4 vCPUs (AMD EPYC)."]}}